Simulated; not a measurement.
{"reaction": "Ru(CH3)Cp(CO) + Si2H6 → Ru(SiH3)2(CH3)Cp(CO)", "what": "Oxidative addition in the gas: the metal inserts into the Si–SiH3 bond of Si2H6.", "abbreviations": {"Cp": "cyclopentadienyl, C5H5"}, "about": "One reaction of two uncharged molecules in the gas. The first is a precursor for atomic layer or chemical vapour deposition, a fragment of one or the product of its earlier exchanges, and the other a co-reactant, etchant, by-product or radical that it may meet. Such reactions run where doses overlap, and are only analogues of those on a surface. The reaction was listed by rule, so the same pair may react faster in another way, and its molecules may never have been made. Each is taken as a monomer, though some, such as BH3 and many of Al's, dimerise. Formulas show which atoms are joined, and no multiple bonds.", "method": {"program": "PySCF 2.15.1, in Gaussian basis sets with density fitting. Elements beyond Kr have scalar-relativistic core potentials, and lighter ones no relativity.", "search": "The learned potential OrbMol-v2 searched each molecule's shapes, conformers and spins. It sought the path from random guesses with the bonds half made, and by drawing the free molecules together, and followed each saddle down on both sides. Isomers of one complex are taken to interconvert freely.", "structures": "The lowest few forms of each molecule and the lowest path's saddles were relaxed in ωB97X-D3(BJ), in def2-TZVP with def2-SVP on C and H. So were that path's intermediates, and the reactants' complex and the deepest one where the potential binds them by over 34 kJ/mol, in one whole spin. That functional also gave the harmonic vibrations (by finite differences), the dipoles, the Mayer bond orders and the Hirshfeld charges, whose free atoms are spherical, spin-restricted Hartree–Fock ones.", "energies": "Single points on those structures in def2-TZVPD, with no counterpoise correction. ωB97M-V is the main method, and each molecule has the spin that is lowest in it. Open shells are unrestricted, and so is a singlet saddle, pair's complex or molecule with a partly filled d shell, where ωB97X-D3(BJ) finds that lower. Those states were tested for stability only in that functional, from which the others start. The d⁰ molecules of Cr, Ru and Os were tested too, unless a doubt says otherwise, but are taken as open shells only where all four functionals prefer that by 8 kJ/mol or more, since exact exchange favours it. Other singlet molecules are restricted and untested. r²SCAN has no exact exchange, and usually puts barriers too low. Spin–orbit coupling is left out, but for the levels of free O, OH and halogen atoms, which are from separate first-order PBE0 runs in our DFT code.", "thermal_terms": "Ideal gases at 1 bar, of rigid rotors with unscaled harmonic vibrations, each in one conformer. The entropy of modes under about 100 cm⁻¹ is damped by Grimme's formula. All the methods share these terms.", "rates": "Transition-state theory from the free reactants over each saddle, with Eckart's tunnelling. That is in series with their meeting, as hard spheres 5 Å across, and with the products' parting, by detailed balance with such a meeting (or for a single product, with its falling apart at kT/h). They're forward rates, in the limit of high pressure, with any complex in a steady state. An error of 10 kJ/mol changes one eightfold at 300 °C. The shared entropies' error can be tenfold too, and isn't in the spread."}, "known_errors": ["Against measurements on small molecules, ωB97M-V missed three of our five marks. Its reaction enthalpies are off by 7 kJ/mol on average (8%) in 27 cases with no transition metal, which passed, and by 20 (24%) in 14 with one, which missed. Its 16 rates of abstraction are off threefold on average, which passed. Its 12 other rates are off twentyfold, and their changes between like cases by 106%, which missed. The worst are its only two of transition metals: Ti(NMe2)4 with NH3 is ten million times too slow, for no known reason, and Fe(CO)4 with H2, which changes spin, 20,000 times too fast. Its 20 activation energies are off by 7 kJ/mol (42%), which missed. In that order CCSD(T), which lacks that Ti case, is off by 6%, 16%, elevenfold, eightfold and 21%. Four more cases have no calculated rate. Nearly all the rates are of silanes and germanes, and none is of Mo, W, Ru, Rh or Ir, nor of an exchange between centres, a silylation, an addition to an oxo or a transfer of O.", "In 47 random cases with a rate, most of them small, a separate search from other random starts gave one over ten times higher in 1 (2%), by 300,000 times, and over ten times lower in 2.", "DFT refines only the potential's lowest saddle for a stage, unless that fails. "], "molecules": {"Ru(CH3)Cp(CO)": {"spin": "singlet", "charges_e": ["Ru +0.32"], "dipole_D": 2.62, "symmetry_number": 1}, "Si2H6": {"spin": "singlet", "reacting_bonds": ["Si–Si 2.33 Å, order 0.95"], "charges_e": ["Si +0.20"], "dipole_D": 0.0, "symmetry_number": 6}, "Ru(SiH3)2(CH3)Cp(CO)": {"spin": "singlet", "reacting_bonds": ["Ru–Si 2.38 Å, order 0.78"], "charges_e": ["Ru +0.27"], "dipole_D": 4.12, "symmetry_number": 1}}, "the_parted_bond_in_the_product": "Si–Si 4.28 Å, order 0.00", "reaction_enthalpy_at_298_K_kJ_mol": {"ωB97M-V": -188.5, "PW6B95-D3(BJ)": -179.0, "PBE0-D3(BJ)": -188.4, "r²SCAN-D4": -183.2, "range": "9.5 kJ/mol, 5% of their mean size", "signs": "agree"}, "of_which_zero_point_kJ_mol": 18.3, "reaction_entropy_at_298_K_J_mol_K": -198.0, "ωB97M-V_reaction_free_energy_at_1_bar_kJ_mol": {"100 °C": -114.5, "200 °C": -94.4, "300 °C": -74.4, "400 °C": -54.5}, "paths": [{"whole_spin": "singlet", "tries": 88, "path": "The lowest found. A lower one may exist.", "stages": [{"no_barrier": "On the potential the free reactants can fall together into the product with no barrier. ωB97X-D3(BJ) single points at 18 places on that approach, from +6 to -227 kJ/mol over those molecules in their lowest spins, show none over 4 kJ/mol, though one between two of them wouldn't show, and that functional and basis tend to bind more than ωB97M-V does."}], "lowest_complexes_found": [{"what": "the reactants' complex", "enthalpy_over_the_free_reactants_at_298_K_kJ_mol": {"ωB97M-V": -155.3, "PW6B95-D3(BJ)": -152.2, "PBE0-D3(BJ)": -167.2, "r²SCAN-D4": -165.8, "range": "15.0 kJ/mol, 9% of their mean size", "signs": "agree"}, "entropy_at_298_K_J_mol_K": -183.8, "parting": ["Si–Si 2.33 Å, order 0.93"], "forming": ["Ru–Si 2.37 Å, order 0.77", "Ru–Si 3.77 Å, order 0.03"], "other_bonds_between_the_two": ["Ru–H 1.60 Å, order 0.62"], "charge_on_the_first_reactants_atoms_e": 0.17}]}], "rates": {"no_saddle": "The methods enter only by the reaction's free energy, so their agreement says nothing of the rate's error.", "°C": [100, 200, 300, 400], "log10_rate_constant_cm3_per_molecule_and_s": {"hard spheres": [-9.5, -9.4, -9.4, -9.4]}, "ωB97M-V_log10_chance_per_collision": [0.0, 0.0, 0.0, 0.0], "ωB97M-V_limited_at_300_°C_by": "the reactants' meeting, so this is only a ceiling, and the need to line up can make the real rate far lower"}, "doubts": ["A single product has to lose its energy in collisions, so at a reactor's low pressure the rate can be far lower, or the product may fall apart in another way.", "Some of these results are doubtful; see the notes after them."], "notes_on_the_results": {"doubts": ["The product's values are for its lowest isomer, whose new ligands are 128° apart. The path may end in a higher isomer that has them side by side, and no way between the two was sought."]}, "run_times": ["search over shapes, conformers and spins, with the learned potential OrbMol-v2, 2 runs (8 to 17 atoms): 16 to 99 s each on 4 vCPUs (AMD EPYC, Intel Xeon).", "ωB97X-D3(BJ) relaxations and vibrations, and single points in four functionals, in PySCF (17 atoms): 2,009 s on 8 vCPUs (AMD EPYC).", "ωB97X-D3(BJ) relaxations and vibrations, and single points in four functionals, in PySCF (8 atoms): 60 s on 4 vCPUs (AMD EPYC).", "search over shapes, conformers and spins, with the learned potential OrbMol-v2 (25 atoms): 136 s on 16 vCPUs (AMD EPYC).", "ωB97X-D3(BJ) relaxations and vibrations, and single points in four functionals, in PySCF (25 atoms): 4,346 s on 16 vCPUs (AMD EPYC).", "search for a reaction's path, with the learned potential OrbMol-v2 (25 atoms): 1,063 s on 16 vCPUs (AMD EPYC).", "ωB97X-D3(BJ) single points along a path, in PySCF (25 atoms): 962 s on 16 vCPUs (AMD EPYC).", "ωB97X-D3(BJ) relaxation of a complex, its vibrations, and single points in four functionals, in PySCF (25 atoms): 2,476 s on 16 vCPUs (AMD EPYC)."]}